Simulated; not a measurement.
{"material": "P4₂/mnm SnO₂(101) on Pbca ZnAs(001)", "family": "junctions of semiconductors and insulators", "design": {"substrate": "ZnAs", "film": "SnO2", "fit": 1}, "method": "One abrupt interface between two stoichiometric slabs in vacuum, at 0 K, with the film strained to the substrate. Indices are on the axes of each space group's standard setting. Each crystal was relaxed beforehand in r²SCAN+rVV10 in VASP. The learned potential PET-MAD ranked its faces and endings, and with D3 chose the arrangement, and but for magnetic metals and some other magnets set the film's thinning and inner displacements and each slab's far face, which DFT holds as they are. r²SCAN+rVV10 in our DFT code (PAW, 480 eV, dipole correction) relaxed up to 6 Å on each side of the interface, and the same atoms of each slab alone, for up to three pairs of endings. The values are those of the pair with the highest work of separation less the cost of its two cuts, which is the potential's less what the bare slabs gain in DFT. Band edges are those of the unstrained bulk crystals in HSE06, plus any spin–orbit shift, lined up by the atoms' potentials in each slab's middle, and followed to the interface along any field there. The spin–orbit shifts of ZnAs and SnO₂ are from r²SCAN in VASP.", "check_against_measurements": {"summary": "The valence offsets were compared with published measurements on 103 pairs, whatever face was measured, and the conduction offsets on 40, many of them derived from measured gaps. They were 0.91 and 0.93 eV off (root mean square). Half of the valence offsets were within 0.38 eV, but 19 missed by over 1 eV, and the worst by 3.9 eV. Sorted afterwards, those with a face that is said to be made neutral by a partly filled plane, or with a warning of a field, did no better than predicting no change, and those with a gap of over 6 eV were about 1.2 eV off. The work and the dipole are unchecked. About a fifth of the library was added after this comparison: most of its magnets, ordered alloys and semimetals, every crystal of over 24 atoms, and those with Pr, Nd or a noble gas.", "properties": {"valence offset": {"bar": "missed, with a mean error in a change of 0.92 eV, against a bar of 0.35 and 1.76 for predicting no change", "least_change_taken_as_resolved": "0.95 eV"}, "conduction offset": {"bar": "missed, with a mean error in a change of 0.70 eV, against a bar of 0.35 and 1.42 for predicting no change", "least_change_taken_as_resolved": "0.95 eV"}}}, "warnings": ["Nothing tests how far the two crystals would react in time, or whether this interface could be grown. Other faces, endings or oxygen contents can give very different values."], "caution": "Some of these results are doubtful; see the notes after them.", "substrate": {"formula": "ZnAs", "space_group": "Pbca", "lattice_lengths_A": [5.661, 7.215, 7.531], "face": "(001)", "cells_in_the_ending": 1, "outer_planes_before_relaxing": "Zn₂As₂, Zn₂As₂ at 1.9 Å", "on_the_relaxed_bare_face": "each element's outermost atom lies at a depth of 0.0 Å for As and 0.6 Å for Zn", "hse06_gap_eV": 0.91, "r2scan_rvv10_gap_without_spin_orbit_coupling_eV": 0.78, "spin_orbit_coupling_included": true, "bare_ionisation_energy_eV": 4.85, "bare_electron_affinity_eV": 3.94}, "film": {"formula": "SnO2", "space_group": "P4_2/mnm", "lattice_lengths_A": [4.752, 4.752, 3.205], "face": "(101)", "cells_in_the_ending": 1, "outer_planes_before_relaxing": "O₂, Sn₂ at 0.8 Å, O₂ at 1.6 Å, O₂ at 2.7 Å", "on_the_relaxed_bare_face": "each element's outermost atom lies at a depth of 0.0 Å for O and 0.9 Å for Sn", "note": "The lattice lengths are the unstrained crystal's, and the bare levels the strained film's.", "hse06_gap_eV": 2.85, "r2scan_rvv10_gap_without_spin_orbit_coupling_eV": 1.75, "spin_orbit_coupling_included": true, "bare_ionisation_energy_eV": 8.68, "bare_electron_affinity_eV": 5.83}, "fit": "3 cells of SnO₂(101) on 2 of ZnAs(001), with [10-1] along [100], in 81.7 Å² and 222 atoms; the film is strained by +1.2% and −1.2% in the plane and +0.1% along its normal", "values": {"valence_offset_eV": -2.69, "conduction_offset_eV": -0.75, "work_of_separation_J_per_m2": 1.03, "shortest_distance_across_A": 1.83, "interface_dipole_eV": 1.14, "alignment": "staggered (type II), with the lower conduction edge in SnO₂ and the higher valence edge in ZnAs"}, "standard_errors": {"valence_offset_eV": 0.2, "conduction_offset_eV": 0.2, "interface_dipole_eV": 0.2}, "definitions": {"valence_offset_eV": "The film's valence edge less the substrate's.", "conduction_offset_eV": "The film's conduction edge less the substrate's.", "work_of_separation_J_per_m2": "The energy to part the interface into two relaxed slabs, with the film still strained.", "shortest_distance_across_A": "The shortest distance between an atom of the substrate and one of the film.", "interface_dipole_eV": "How far joining raises the film's levels against the substrate's, from where a common vacuum level puts them.", "standard_errors": "Rough allowances for tied endings, a field in a slab, charge in r²SCAN's bands or a semimetal's gap on the k-mesh. They aren't statistical, and leave out the method's own error."}, "search": ["the learned potential PET-MAD, with D3's dispersion, relaxed 32 placings, and has a work of separation of 1.12 J/m² for this one", "ZnAs ends, before relaxing and in one cell of its face, in Zn₂As₂, Zn₂As₂ at 1.9 Å", "SnO₂ ends, before relaxing and in one cell of its face, in O₂, Sn₂ at 0.8 Å, O₂ at 1.6 Å, O₂ at 2.7 Å"], "other_endings": [], "bonding": "shortest distance across 1.83 Å (O–As, the film's atom first); contacts within 1.17 times their covalent radii and 0.7 Å of both atoms' shortest: O–As 2.4 per nm² at 1.83–1.84 Å, O–Zn 3.7 per nm² at 1.92–1.94 Å, Sn–Zn 1.2 per nm² at 2.63 Å, Sn–As 1.2 per nm² at 2.84 Å", "structure": {"cell_A": [[5.661, 0.0, 0.0], [0.0, 14.43, 0.0], [0.0, 0.0, 53.76]], "symbols": "Zn Zn As As As As Zn Zn Zn Zn As As As As Zn Zn Zn Zn As As As As Zn Zn Zn Zn As As As As Zn Zn Zn Zn As As As As Zn Zn Zn Zn As As As As Zn Zn Zn Zn As As As As Zn Zn Zn Zn As As As As Zn Zn Zn Zn As As As As Zn Zn Zn Zn As As As As Zn Zn Zn Zn As As As As Zn Zn Zn Zn As As As As Zn Zn O O Sn Sn O O O O Sn Sn O O O O Sn Sn O O O O Sn Sn O O O O Sn Sn O O O O Sn Sn O O O O Sn Sn O O O O Sn Sn O O O O Sn Sn O O O O Sn Sn O O O O Sn Sn O O O O Sn Sn O O O O Sn Sn O O O O Sn Sn O O O O Sn Sn O O O O Sn Sn O O O O Sn Sn O O O O Sn Sn O O O O Sn Sn O O O O Sn Sn O O O O Sn Sn O O", "substrate_atoms": 96, "positions_from_the_learned_potential_A": [[2.89, 6.19, 7.46], [5.59, 2.58, 7.46], [3.6, 4.0, 6.91], [4.89, 0.39, 6.91], [2.08, 3.06, 8.57], [0.74, 6.67, 8.57], [3.31, 1.01, 8.87], [5.17, 4.62, 8.87], [0.28, 0.87, 10.55], [2.55, 4.47, 10.55], [4.86, 3.09, 10.81], [3.63, 6.69, 10.81], [0.78, 4.14, 12.33], [2.05, 0.53, 12.33], [5.44, 6.38, 12.57], [3.05, 2.77, 12.57], [2.61, 6.38, 14.32], [0.22, 2.77, 14.32], [3.61, 4.14, 14.56], [4.88, 0.53, 14.56], [2.05, 3.07, 16.09], [0.78, 6.68, 16.09], [3.05, 0.84, 16.33], [5.44, 4.44, 16.33], [0.22, 0.84, 18.09], [2.61, 4.44, 18.09], [4.88, 3.07, 18.33], [3.61, 6.68, 18.33], [0.78, 4.14, 19.86], [2.05, 0.53, 19.86], [5.44, 6.38, 20.1], [3.05, 2.77, 20.1], [2.61, 6.38, 21.85], [0.22, 2.77, 21.85], [3.61, 4.14, 22.09], [4.88, 0.53, 22.09], [2.08, 3.1, 23.66], [0.79, 6.58, 23.56], [3.04, 0.84, 23.87], [5.44, 4.33, 23.94], [0.07, 0.89, 25.64], [2.77, 4.5, 25.58], [4.89, 3.14, 26.11], [3.68, 6.76, 25.94], [1.03, 4.38, 27.32], [1.78, 0.37, 27.35], [0.13, 6.63, 27.31], [2.76, 2.57, 27.44], [2.89, 13.41, 7.46], [5.59, 9.8, 7.46], [3.6, 11.21, 6.91], [4.89, 7.61, 6.91], [2.08, 10.28, 8.57], [0.74, 13.88, 8.57], [3.31, 8.22, 8.87], [5.17, 11.83, 8.87], [0.28, 8.08, 10.55], [2.55, 11.69, 10.55], [4.86, 10.3, 10.81], [3.63, 13.91, 10.81], [0.78, 11.36, 12.33], [2.05, 7.75, 12.33], [5.44, 13.59, 12.57], [3.05, 9.99, 12.57], [2.61, 13.59, 14.32], [0.22, 9.99, 14.32], [3.61, 11.36, 14.56], [4.88, 7.75, 14.56], [2.05, 10.29, 16.09], [0.78, 13.9, 16.09], [3.05, 8.05, 16.33], [5.44, 11.66, 16.33], [0.22, 8.05, 18.09], [2.61, 11.66, 18.09], [4.88, 10.29, 18.33], [3.61, 13.9, 18.33], [0.78, 11.36, 19.86], [2.05, 7.75, 19.86], [5.44, 13.59, 20.1], [3.05, 9.99, 20.1], [2.61, 13.59, 21.85], [0.22, 9.99, 21.85], [3.61, 11.36, 22.09], [4.88, 7.75, 22.09], [2.03, 10.26, 23.56], [0.77, 13.98, 23.65], [3.0, 8.03, 23.87], [5.47, 11.76, 23.79], [0.02, 8.12, 25.23], [2.75, 11.64, 25.39], [4.95, 10.32, 25.75], [3.49, 13.86, 25.9], [0.82, 11.36, 27.23], [2.31, 7.93, 27.53], [5.31, 13.47, 27.54], [3.22, 10.29, 27.54], [2.75, 14.21, 46.85], [5.57, 13.56, 46.85], [3.95, 12.86, 45.99], [1.12, 0.48, 45.98], [5.08, 1.57, 45.3], [2.24, 2.16, 45.3], [0.93, 14.18, 44.1], [3.75, 13.6, 44.1], [2.08, 12.65, 43.38], [4.91, 0.69, 43.38], [3.25, 1.58, 42.57], [0.42, 2.15, 42.57], [4.79, 14.18, 41.53], [1.96, 13.6, 41.53], [0.3, 12.68, 40.73], [3.13, 0.66, 40.72], [1.48, 1.57, 39.92], [4.31, 2.15, 39.92], [3.02, 14.18, 38.87], [0.19, 13.6, 38.87], [4.19, 12.68, 38.07], [1.36, 0.66, 38.07], [5.37, 1.57, 37.26], [2.54, 2.15, 37.26], [1.25, 14.18, 36.21], [4.08, 13.6, 36.21], [2.42, 12.68, 35.41], [5.25, 0.66, 35.41], [3.6, 1.57, 34.6], [0.77, 2.15, 34.6], [5.09, 14.16, 33.54], [2.28, 13.58, 33.54], [0.6, 12.7, 32.74], [3.41, 0.65, 32.78], [1.78, 1.62, 31.96], [4.6, 2.16, 32.08], [3.31, 14.27, 30.87], [0.59, 13.59, 30.87], [4.44, 12.86, 29.94], [1.6, 0.8, 30.09], [5.62, 1.65, 29.29], [2.81, 2.41, 29.36], [2.75, 4.59, 46.85], [5.57, 3.94, 46.85], [3.95, 3.24, 45.99], [1.12, 5.29, 45.98], [5.08, 6.38, 45.3], [2.24, 6.97, 45.3], [0.93, 4.56, 44.1], [3.75, 3.98, 44.1], [2.08, 3.03, 43.38], [4.91, 5.5, 43.38], [3.25, 6.39, 42.57], [0.42, 6.96, 42.57], [4.79, 4.56, 41.53], [1.96, 3.98, 41.53], [0.3, 3.06, 40.73], [3.13, 5.47, 40.72], [1.48, 6.38, 39.92], [4.31, 6.96, 39.92], [3.02, 4.56, 38.87], [0.19, 3.98, 38.87], [4.19, 3.06, 38.07], [1.36, 5.47, 38.07], [5.37, 6.38, 37.26], [2.54, 6.96, 37.26], [1.25, 4.56, 36.21], [4.08, 3.98, 36.21], [2.42, 3.06, 35.41], [5.25, 5.47, 35.41], [3.6, 6.38, 34.6], [0.77, 6.96, 34.6], [5.12, 4.56, 33.56], [2.29, 3.99, 33.54], [0.62, 3.08, 32.81], [3.44, 5.46, 32.77], [1.84, 6.42, 31.83], [4.67, 6.91, 32.04], [3.4, 4.66, 30.8], [0.45, 4.0, 30.95], [4.47, 2.95, 30.25], [1.58, 5.4, 30.01], [5.59, 6.54, 29.25], [2.79, 7.07, 29.13], [2.75, 9.4, 46.85], [5.57, 8.75, 46.85], [3.95, 8.05, 45.99], [1.12, 10.1, 45.98], [5.08, 11.19, 45.3], [2.24, 11.78, 45.3], [0.93, 9.37, 44.1], [3.75, 8.79, 44.1], [2.08, 7.84, 43.38], [4.91, 10.31, 43.38], [3.25, 11.2, 42.57], [0.42, 11.77, 42.57], [4.79, 9.37, 41.53], [1.96, 8.79, 41.53], [0.3, 7.87, 40.73], [3.13, 10.28, 40.72], [1.48, 11.19, 39.92], [4.31, 11.77, 39.92], [3.02, 9.37, 38.87], [0.19, 8.79, 38.87], [4.19, 7.87, 38.07], [1.36, 10.28, 38.07], [5.37, 11.19, 37.26], [2.54, 11.77, 37.26], [1.25, 9.37, 36.21], [4.08, 8.79, 36.21], [2.42, 7.87, 35.41], [5.25, 10.28, 35.41], [3.6, 11.19, 34.6], [0.77, 11.77, 34.6], [5.17, 9.39, 33.53], [2.34, 8.79, 33.54], [0.68, 7.87, 32.78], [3.52, 10.31, 32.76], [1.84, 11.21, 31.97], [4.68, 11.72, 31.76], [3.27, 9.24, 30.94], [0.44, 8.79, 30.92], [4.41, 7.75, 30.27], [1.62, 10.27, 30.23], [0.3, 10.41, 28.72], [2.97, 11.31, 29.16]], "relaxed_positions_A": [[2.89, 6.19, 7.46], [5.59, 2.58, 7.46], [3.6, 4.0, 6.91], [4.89, 0.39, 6.91], [2.08, 3.06, 8.57], [0.74, 6.67, 8.57], [3.31, 1.01, 8.87], [5.17, 4.62, 8.87], [0.28, 0.87, 10.55], [2.55, 4.47, 10.55], [4.86, 3.09, 10.81], [3.63, 6.69, 10.81], [0.78, 4.14, 12.33], [2.05, 0.53, 12.33], [5.44, 6.38, 12.57], [3.05, 2.77, 12.57], [2.61, 6.38, 14.32], [0.22, 2.77, 14.32], [3.61, 4.14, 14.56], [4.88, 0.53, 14.56], [2.05, 3.07, 16.09], [0.78, 6.68, 16.09], [3.05, 0.84, 16.33], [5.44, 4.44, 16.33], [0.22, 0.84, 18.09], [2.61, 4.44, 18.09], [4.88, 3.07, 18.33], [3.61, 6.68, 18.33], [0.78, 4.14, 19.86], [2.05, 0.53, 19.86], [5.44, 6.38, 20.1], [3.05, 2.77, 20.1], [2.61, 6.38, 21.85], [0.22, 2.77, 21.85], [3.61, 4.14, 22.09], [4.88, 0.53, 22.09], [2.03, 3.09, 23.62], [0.78, 6.59, 23.58], [3.08, 0.88, 23.91], [5.39, 4.35, 23.92], [0.06, 0.86, 25.61], [2.5, 4.5, 25.68], [4.74, 3.06, 25.9], [3.65, 6.71, 26.0], [0.71, 4.16, 27.42], [1.81, 0.43, 27.35], [0.15, 6.5, 27.4], [2.73, 2.67, 27.49], [2.89, 13.41, 7.46], [5.59, 9.8, 7.46], [3.6, 11.21, 6.91], [4.89, 7.61, 6.91], [2.08, 10.28, 8.57], [0.74, 13.88, 8.57], [3.31, 8.22, 8.87], [5.17, 11.83, 8.87], [0.28, 8.08, 10.55], [2.55, 11.69, 10.55], [4.86, 10.3, 10.81], [3.63, 13.91, 10.81], [0.78, 11.36, 12.33], [2.05, 7.75, 12.33], [5.44, 13.59, 12.57], [3.05, 9.99, 12.57], [2.61, 13.59, 14.32], [0.22, 9.99, 14.32], [3.61, 11.36, 14.56], [4.88, 7.75, 14.56], [2.05, 10.29, 16.09], [0.78, 13.9, 16.09], [3.05, 8.05, 16.33], [5.44, 11.66, 16.33], [0.22, 8.05, 18.09], [2.61, 11.66, 18.09], [4.88, 10.29, 18.33], [3.61, 13.9, 18.33], [0.78, 11.36, 19.86], [2.05, 7.75, 19.86], [5.44, 13.59, 20.1], [3.05, 9.99, 20.1], [2.61, 13.59, 21.85], [0.22, 9.99, 21.85], [3.61, 11.36, 22.09], [4.88, 7.75, 22.09], [2.06, 10.23, 23.57], [0.78, 13.94, 23.63], [3.02, 7.98, 23.92], [5.5, 11.72, 23.8], [-0.01, 8.05, 25.34], [2.8, 11.6, 25.42], [5.0, 10.3, 25.78], [3.48, 13.84, 25.92], [0.86, 11.4, 27.25], [2.32, 8.05, 27.51], [5.34, 13.51, 27.57], [3.33, 10.33, 27.6], [2.9, 14.31, 46.91], [5.73, 13.66, 46.91], [4.1, 12.96, 46.04], [1.27, 0.58, 46.04], [5.23, 1.67, 45.35], [2.4, 2.26, 45.35], [1.08, 14.28, 44.16], [3.9, 13.7, 44.16], [2.23, 12.75, 43.44], [5.06, 0.79, 43.44], [3.4, 1.68, 42.63], [0.57, 2.25, 42.63], [4.94, 14.28, 41.59], [2.11, 13.7, 41.59], [0.46, 12.78, 40.78], [3.28, 0.76, 40.78], [1.63, 1.67, 39.98], [4.46, 2.25, 39.98], [3.17, 14.28, 38.93], [0.34, 13.7, 38.93], [4.35, 12.78, 38.12], [1.51, 0.76, 38.12], [5.52, 1.67, 37.32], [2.69, 2.25, 37.32], [1.4, 14.28, 36.27], [4.24, 13.7, 36.27], [2.58, 12.78, 35.47], [5.41, 0.76, 35.47], [3.75, 1.67, 34.66], [0.92, 2.25, 34.66], [5.25, 14.24, 33.61], [2.44, 13.69, 33.61], [0.77, 12.8, 32.79], [3.58, 0.75, 32.83], [1.94, 1.69, 32.03], [4.77, 2.23, 32.1], [3.44, 14.32, 30.93], [0.74, 13.67, 30.92], [4.6, 12.92, 30.02], [1.78, 0.88, 30.15], [5.75, 1.63, 29.39], [3.02, 2.42, 29.39], [2.9, 4.69, 46.91], [5.73, 4.04, 46.91], [4.1, 3.34, 46.04], [1.27, 5.39, 46.04], [5.23, 6.48, 45.35], [2.4, 7.07, 45.35], [1.08, 4.66, 44.16], [3.9, 4.08, 44.16], [2.23, 3.13, 43.44], [5.06, 5.6, 43.44], [3.4, 6.49, 42.63], [0.57, 7.06, 42.63], [4.94, 4.66, 41.59], [2.11, 4.08, 41.59], [0.46, 3.17, 40.78], [3.28, 5.57, 40.78], [1.63, 6.48, 39.98], [4.46, 7.06, 39.98], [3.17, 4.66, 38.93], [0.34, 4.08, 38.93], [4.35, 3.17, 38.12], [1.51, 5.57, 38.12], [5.52, 6.48, 37.32], [2.69, 7.06, 37.32], [1.4, 4.66, 36.27], [4.24, 4.08, 36.27], [2.58, 3.17, 35.47], [5.41, 5.57, 35.47], [3.75, 6.48, 34.66], [0.92, 7.06, 34.66], [5.28, 4.66, 33.63], [2.45, 4.09, 33.62], [0.78, 3.18, 32.85], [3.61, 5.56, 32.8], [2.01, 6.51, 31.88], [4.8, 7.06, 32.08], [3.63, 4.71, 30.91], [0.67, 4.05, 31.0], [4.69, 3.07, 30.27], [1.81, 5.48, 29.98], [5.69, 6.69, 29.31], [2.86, 7.47, 29.16], [2.9, 9.5, 46.91], [5.73, 8.85, 46.91], [4.1, 8.15, 46.04], [1.27, 10.2, 46.04], [5.23, 11.29, 45.35], [2.4, 11.88, 45.35], [1.08, 9.47, 44.16], [3.9, 8.89, 44.16], [2.23, 7.94, 43.44], [5.06, 10.41, 43.44], [3.4, 11.3, 42.63], [0.57, 11.87, 42.63], [4.94, 9.47, 41.59], [2.11, 8.89, 41.59], [0.46, 7.98, 40.78], [3.28, 10.38, 40.78], [1.63, 11.29, 39.98], [4.46, 11.87, 39.98], [3.17, 9.47, 38.93], [0.34, 8.89, 38.93], [4.35, 7.98, 38.12], [1.51, 10.38, 38.12], [5.52, 11.29, 37.32], [2.69, 11.87, 37.32], [1.4, 9.47, 36.27], [4.24, 8.89, 36.27], [2.58, 7.98, 35.47], [5.41, 10.38, 35.47], [3.75, 11.29, 34.66], [0.92, 11.87, 34.66], [5.32, 9.48, 33.61], [2.48, 8.9, 33.62], [0.84, 7.95, 32.82], [3.67, 10.4, 32.83], [1.99, 11.33, 32.03], [4.83, 11.83, 31.84], [3.43, 9.4, 31.04], [0.58, 8.94, 31.01], [4.55, 7.93, 30.29], [1.78, 10.36, 30.28], [0.43, 10.48, 28.78], [3.1, 11.41, 29.19]], "largest_force_eV_per_A": 0.021}, "notes_on_the_results": {"warnings": ["The slab of SnO₂ carries a field, by which its levels are put 0.20 eV lower at the interface than in its middle. The values are less sure for that.", "In r²SCAN's narrower gaps the two crystals' bands overlap, so charge that passes between them may make the offsets too small.", "The crystals have begun to react or mix, and the values include that. These atoms have lost at least half of their shortest bonds to their own crystal, and are bonded to the other: 1 O of SnO₂ (from Sn to As).", "The comparison with measurements had no search of the whole zone, and took every spin–orbit shift from r²SCAN, so it doesn't test how the edges of ZnAs are found here."]}, "run_times": ["structure search with the learned potential PET-MAD and D3 (222 atoms): 413 s on 16 vCPUs (AMD EPYC).", "r²SCAN+rVV10 potentials and edges of a bulk crystal in our DFT code, 2 runs (6 to 16 atoms): 6 to 7 s each on 16 vCPUs (AMD EPYC, Intel Xeon).", "HSE06 band edges of a bulk crystal in our DFT code, 2 runs (6 to 16 atoms): 5 to 13 s each on 16 vCPUs (AMD EPYC).", "r²SCAN+rVV10 relaxation of a slab in our DFT code, 4 runs (96 to 222 atoms): 217 to 3,836 s each on 16 vCPUs (Intel Xeon).", "r²SCAN+rVV10 single point of a slab in our DFT code, 3 runs (96 to 222 atoms): 92 to 579 s each on 16 vCPUs (Intel Xeon).", "HSE06 band edges of ZnAs, at listed points and over the zone, in our DFT code (16 atoms): 15 s on 16 vCPUs (AMD EPYC).", "HSE06 band edges of SnO₂, at listed points and over the zone, in our DFT code (6 atoms): 7 s on 16 vCPUs (AMD EPYC)."]}